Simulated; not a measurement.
{"formula": "RaHg4F12", "space_group": "Im-3m", "property": "Bader charges", "method": {"name": "r²SCAN, with Bader's analysis of the density", "program": "our DFT code", "known_error": "In our tests on over 100 crystals, our DFT code's and VASP's mean charges of an element differed by 0.01 e in the median, and by about 0.3 e at most, in perchlorates, where our DFT code's match a calculation with all the electrons."}, "notes": ["A Bader charge is not an oxidation state: in a salt it's usually smaller, and in an alloy it also counts how the atoms share the space.", "Our own script averages the atoms' charges, and gives any maximum of the density on a bond between two like atoms of a non-metal or metalloid to those atoms.", "Electrons between the atoms, as in an electride, count as an atom's unless the density has a maximum there.", "The values leave out spin–orbit coupling.", "The remaining notes are on the crystal's structure and ground state.", "Nearly all the compounds of Ra from which the hull is built are copies of like elements' compounds, so a missing competing phase is likelier than usual."], "caution": "The crystal's structure or ground state is in some doubt; see the notes after the results.", "structure": {"cell": {"a": 8.806}, "sites": [["Ra", "2a", 0, 0, 0], ["Hg", "8c", 0.25, 0.25, 0.25], ["F", "24h", 0, 0.2319, 0.2319]], "relaxed_in": "r²SCAN", "starting_structure": "a guess, made by putting other elements into another crystal's structure, with its cell estimated from like compounds, by learned potentials and a fit to DFT's volumes"}, "values": {"mean_charges_e": {"Ra": 1.78, "Hg": 1.52, "F": -0.66}, "mean_basin_volumes_Å3": {"Ra": 25.5, "Hg": 17.3, "F": 15.5}}, "ground_state": {"method": "r²SCAN", "program": "our DFT code", "energy_above_hull_meV_per_atom": 37, "magnetic_order": "none"}, "notes_on_the_results": {"notes": ["The basins leave out 18% of the cell, where the density is under 0.001 electrons per bohr³.", "The remaining notes are on the crystal's structure and ground state.", "The crystal's relaxation began in space group Im-3 with 17 atoms in the primitive cell, and ended within 0.03 Å of the higher symmetry of space group Im-3m.", "The ground state's Fermi level lies about 0.4 eV below a gap of about 1.7 eV, with 2 holes between them for every 17 atoms.", "By the formula's charges, there are holes on its Hg or its anions, which r²SCAN may spread too far. So the real crystal may have moments or a gap, as most other salts with such holes do in our calculations."]}, "run_times": {"this_property": ["Our DFT code, r²SCAN single point with Bader charges (17 atoms, 9×9×9 k-mesh): 9 s on 16 vCPUs (AMD EPYC)."]}}